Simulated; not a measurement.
{"formula": "PaFeH6", "space_group": "R-3m", "property": "orbital make-up of the electronic states", "method": {"name": "r²SCAN, with Löwdin's projections of the states", "program": "our DFT code", "known_error": "In our tests on 61 crystals, our DFT code and VASP agreed within 0.05 eV on a centre and 1 point on a share nine times in ten, but another choice of orbitals often changes a share by 10 to 60% of itself, and typically moves a centre by 0.1 eV, or by 0.3 for an early metal's d and 0.7 for a metal's p."}, "notes": ["Our DFT code projects the states on free atoms' orbitals, made orthogonal by Löwdin's method, and our own script averages over energy, so counts and shares are approximate.", "A shell's centre is the mean energy of the middle 80% of its filled states, over all its element's atoms, and its marks are the means around their 10% and 90% points. Its count includes its share of the bonds, so a formally empty shell has one too.", "Energies are from the valence-band top, and states are counted down to −12 eV, or −17 for Pa 6d. A shell may have gaps between its marks, so its centre is a mean and needn't be a level. Weight in a distant band can pull a mark far out, and the centre too.", "In reality the 5f states of Pa are much changed by spin–orbit coupling and by correlation, which are left out, so their figures are only a rough guide.", "The shares of the highest filled and the lowest empty state are means over any states that are degenerate with them. Those within 0.3 eV can differ, since a flatter band nearby can outweigh that state.", "The rest of the states lies in shells that aren't named, such as most elements' outer s, or in no orbital, as between the atoms. Most metals' empty p shells aren't projected on, so their neighbours' counts and shares take in part of that weight.", "The d shell of Pa is wide enough to take in part of the neighbours' states, so its weight in the filled states can be too high.", "The remaining notes are on the crystal's structure and ground state.", "Few compounds of Pa have been made, so a missing competing phase is likelier than usual.", "A partly filled 5f shell has several states in r²SCAN, and a calculation can end in one that is up to 0.1 eV per atom above the lowest, with another gap and another ranking of the magnetic orders.", "r²SCAN puts the filled 5f levels of protactinium too high and the empty ones too low, so the real gap may be much wider than r²SCAN's.", "With spin–orbit coupling a gap in r²SCAN is usually too narrow, so it needn't be nearer the real one than the gap without.", "r²SCAN can choose the wrong magnetic order, or give one to a crystal that really has none."], "caution": "The crystal's structure or ground state is in some doubt; see the notes after the results.", "values": {"filled_shells": {"Pa 6d": {"electrons_per_atom": 2.5, "centre_eV": -5.32, "lower_mark_eV": -7.7, "upper_mark_eV": -2.6}, "Pa 5f": {"electrons_per_atom": 1.9, "centre_eV": -1.54, "lower_mark_eV": -4.9, "upper_mark_eV": -0.1}, "Fe 3d": {"electrons_per_atom": 7.0, "centre_eV": -2.44, "lower_mark_eV": -5.5, "upper_mark_eV": -1.6}, "H 1s": {"electrons_per_atom": 1.0, "centre_eV": -5.36, "lower_mark_eV": -8.0, "upper_mark_eV": -3.3}}, "shares_within_0.3_eV_of_the_valence_band_top_percent": {"Pa 5f": 91, "Fe 3d": 6, "Pa 6d": 2, "the rest": 1}, "shares_within_0.3_eV_of_the_conduction_band_bottom_percent": {"Pa 5f": 67, "Fe 3d": 23, "Pa 6d": 7, "H 1s": 2, "the rest": 1}, "shares_of_the_highest_filled_state_percent": {"Pa 5f": 98, "Fe 3d": 2}, "shares_of_the_lowest_empty_state_percent": {"Fe 3d": 54, "Pa 5f": 23, "Pa 6d": 18, "H 1s": 4, "the rest": 1}}, "structure": {"cell": {"a": 4.322, "c": 10.861}, "sites": [["Pa", "3a", 0, 0, 0], ["Fe", "3b", 0, 0, 0.5], ["H", "18h", 0.1585, 0.8415, 0.2428]], "relaxed_in": "r²SCAN", "starting_structure": "a guess, made by putting other elements into another crystal's structure, and relaxing or resizing it with learned potentials"}, "ground_state": {"method": "r²SCAN", "program": "our DFT code", "energy_above_hull_meV_per_atom": 0, "magnetic_order": "antiferromagnetic"}, "notes_on_the_results": {"notes": ["The remaining notes are on the crystal's structure and ground state.", "The ground state's moments on protactinium are the spins alone, without the orbital moments that spin–orbit coupling brings. The real moments on protactinium, and their order, may be quite different, or they may vanish."]}, "run_times": {"this_property": ["Our DFT code, r²SCAN single point with density of states (16 atoms, 245 k-points, 1,521-point k-mesh for the density of states, spin-polarised): 77 s on 16 vCPUs (Intel Xeon)."]}}